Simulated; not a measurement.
{"formula": "La2Al2GeS8", "space_group": "Cmc2_1", "property": "effective masses", "method": {"name": "r²SCAN without spin–orbit coupling or phonons, as the bare bands' conductivity masses, averaged over each edge's carriers at 300 K", "program": "The DFT code and BoltzTraP2 26.3.1", "known_error": "In our tests against HSE06 with spin–orbit coupling, r²SCAN's mean masses were 8% off for the electrons of 12 semiconductors and 13% off for the holes of nine, which were mostly too light."}, "notes": ["A carrier's mass is the harmonic mean over directions.", "The distance to the next band is the least at one k-point, among the states within 0.1 eV of the edge.", "Values are capped at 50 mₑ. A heavier mass is only rough, and the interpolation's noise can make it far too light.", "Coordinates of k are in the reciprocal axes of the conventional cell.", "The remaining notes are on the crystal's structure and ground state.", "The gap in r²SCAN is typically 20 to 30% too narrow, by our tests."], "values": {"electron_mass_mₑ": 1.1, "electron_masses_by_direction_mₑ": {"along c": 0.64, "along a": 1.2, "along b": 3.3}, "electron_density_of_states_mass_mₑ": 1.3, "effective_density_of_conduction_states_at_300_K_per_cm3": 3.5e+19, "conduction_bottom_at": "zone-boundary point k = (1, 0, 0)", "distance_to_the_next_conduction_band_eV": 0.44, "hole_mass_mₑ": 1.7, "hole_masses_by_direction_mₑ": {"along c": 1.0, "along b": 1.2, "along a": "over 50"}, "hole_density_of_states_mass_mₑ": 3.0, "effective_density_of_valence_states_at_300_K_per_cm3": 1.3e+20, "valence_top_at": "zone-boundary point k = (0.5, 0.5, 0)", "distance_to_the_next_valence_band_eV": 0.33}, "structure": {"cell": {"a": 17.71, "b": 5.822, "c": 11.518}, "sites": [["La", "8b", 0.1381, 0.0388, 0], ["Al", "8b", 0.1937, 0.4937, 0.2923], ["Ge", "4a", 0, 0.4215, 0.726], ["S", "4a", 0, 0.2035, 0.5706], ["S", "4a", 0, 0.2334, 0.8921], ["S", "8b", 0.0919, 0.3101, 0.2235], ["S", "8b", 0.1902, 0.1327, 0.7423], ["S", "8b", 0.1916, 0.4642, 0.4835]], "relaxed_in": "r²SCAN", "starting_structure": "a guess, made by putting other elements into another crystal's structure, and relaxing or resizing it with learned potentials"}, "ground_state": {"method": "r²SCAN", "program": "dft", "energy_above_hull_meV_per_atom": 0, "magnetic_order": "none"}, "notes_on_the_results": {"notes": ["Holes, whose edge lies at the zone-boundary point k = (0.5, 0.5, 0): 1.04 mₑ along c, 1.20 along b and 64 along a, with a harmonic mean of 1.65. Their density-of-states mass, with all bands and valleys, is 2.95 mₑ. At the edge's own wavevector, the next band lies 0.55 eV lower. Among the states within 0.1 eV of the edge, that vertical distance falls to about 0.33 eV."]}, "run_times": {"this_property": ["r²SCAN single point with band energies, 6 runs (26 atoms, 16 k-points): from 22 s (bands at 28 k-points) to 3.0 min (bands at 320 k-points) on 16 vCPUs, summing to 10 min.", "r²SCAN single point with band energies (26 atoms, 16 k-points, bands at 1 k-point): 22 s on 4 vCPUs (AMD EPYC).", "BoltzTraP2, band interpolation and Boltzmann transport (26 atoms, 6 bands, 452 irreducible k-points): 8 s on 4 vCPUs (Intel Xeon).", "Together these used 2.7 vCPU-hours."]}}